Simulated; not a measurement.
{"formula": "RaGdCuSe3", "space_group": "Cmcm", "property": "band gap", "method": {"name": "HSE06, without phonons or spin–orbit coupling, but for the values that name the coupling", "program": "dft", "known_error": "In our tests on 80 compounds of Cu or Ag, HSE06 missed the measured gap by 0.35 eV on average, and was usually too narrow."}, "notes": ["Whether the gap is direct is judged in the zone of the magnetic cell, which is twice as large as the crystal's primitive cell and folds its bands.", "That is with the moments along c, and is only an estimate, since a magnet's band edges may be other states in the two methods.", "The remaining notes are on the crystal's structure and ground state.", "Nearly all the compounds of Ra from which the hull is built are copies of like elements' compounds, so a missing competing phase is likelier than usual.", "r²SCAN+rVV10 can choose the wrong magnetic order, or give one to a crystal that really has none."], "structure": {"cell": {"a": 4.204, "b": 14.233, "c": 10.713}, "sites": [["Ra", "4c", 0, 0.2558, 0.25], ["Gd", "4a", 0, 0, 0], ["Cu", "4c", 0, 0.5346, 0.25], ["Se", "4c", 0, 0.9367, 0.25], ["Se", "8f", 0, 0.3671, 0.5615]], "relaxed_in": "r²SCAN+rVV10", "starting_structure": "a guess, made by putting other elements into another crystal's structure, with its cell estimated from like compounds, by learned potentials and a fit to DFT's volumes"}, "values": {"band_gap_eV": 1.86, "gap_type": "indirect", "least_direct_gap_eV": 2.15, "band_gap_with_spin_orbit_eV": 1.8}, "ground_state": {"method": "r²SCAN+rVV10", "program": "dft", "energy_above_hull_meV_per_atom": 0, "band_gap_eV": 1.3, "band_gap_with_spin_orbit_eV": 1.25, "magnetic_order": "antiferromagnetic"}, "notes_on_the_results": {"notes": ["The gap with spin–orbit coupling is HSE06's, less the 0.06 eV that the coupling takes from the gap in r²SCAN+rVV10 on this structure."]}, "run_times": {"this_property": ["HSE06 single point with band energies (24 atoms, 6 k-points, bands at 1 k-point, spin-polarised): 3.9 min on 32 vCPUs (Intel Xeon)."]}}